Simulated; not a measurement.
{"material": "P4₂/nmc Zn₃P₂(100) on P6₃/m Si₃N₄(10-10)", "family": "junctions of semiconductors and insulators", "design": {"substrate": "Si3N4", "film": "Zn3P2", "fit": 1}, "method": "One abrupt interface between two stoichiometric slabs in vacuum, at 0 K, with the film strained to the substrate. Indices are on the axes of each space group's standard setting. Each crystal was relaxed beforehand in r²SCAN+rVV10 in VASP. The learned potential PET-MAD ranked its faces and endings, and with D3 chose the arrangement, and but for magnetic metals and some other magnets set the film's thinning and inner displacements and each slab's far face, which DFT holds as they are. r²SCAN+rVV10 in our DFT code (PAW, 480 eV, dipole correction) relaxed up to 6 Å on each side of the interface, and the same atoms of each slab alone, for up to three pairs of endings. The values are those of the pair with the highest work of separation less the cost of its two cuts, which is the potential's less what the bare slabs gain in DFT. Band edges are those of the unstrained bulk crystals in HSE06, plus any spin–orbit shift from r²SCAN in VASP, lined up by the atoms' potentials in each slab's middle, and followed to the interface along any field there.", "check_against_measurements": {"summary": "The valence offsets were compared with published measurements on 103 pairs, whatever face was measured, and the conduction offsets on 40, many of them derived from measured gaps. They were 0.91 and 0.93 eV off (root mean square). Half of the valence offsets were within 0.38 eV, but 19 missed by over 1 eV, and the worst by 3.9 eV. Sorted afterwards, those with a face that is said to be made neutral by a partly filled plane, or with a warning of a field, did no better than predicting no change, and those with a gap of over 6 eV were about 1.2 eV off. The work and the dipole are unchecked. About a fifth of the library was added after this comparison: most of its magnets, ordered alloys and semimetals, every crystal of over 24 atoms, and those with Pr, Nd or a noble gas.", "properties": {"valence offset": {"bar": "missed, with a mean error in a change of 0.92 eV, against a bar of 0.35 and 1.76 for predicting no change", "least_change_taken_as_resolved": "0.95 eV"}, "conduction offset": {"bar": "missed, with a mean error in a change of 0.70 eV, against a bar of 0.35 and 1.42 for predicting no change", "least_change_taken_as_resolved": "0.95 eV"}}}, "warnings": ["Only those faces of Zn₃P₂ that have small cells were tried, so it may have one of lower energy.", "Nothing tests how far the two crystals would react in time, or whether this interface could be grown. Other faces, endings or oxygen contents can give very different values."], "caution": "Some of these results are doubtful; see the notes after them.", "substrate": {"formula": "Si3N4", "space_group": "P6_3/m", "lattice_lengths_A": [7.597, 7.597, 2.903], "face": "(10-10)", "cells_in_the_ending": 1, "outer_planes_before_relaxing": "Si, N₃ at 0.6 Å, Si at 1.1 Å, Si at 1.5 Å", "on_the_relaxed_bare_face": "each element's outermost atom lies at a depth of 0.0 Å for N and 0.1 Å for Si", "hse06_gap_eV": 5.79, "r2scan_rvv10_gap_without_spin_orbit_coupling_eV": 4.97, "spin_orbit_coupling_included": false, "bare_ionisation_energy_eV": 7.53, "bare_electron_affinity_eV": 1.74}, "film": {"formula": "Zn3P2", "space_group": "P4_2/nmc", "lattice_lengths_A": [7.996, 7.996, 11.306], "face": "(100)", "cells_in_the_ending": 1, "outer_planes_before_relaxing": "Zn₆P₄, Zn₄P₄ at 1.9 Å, Zn₂ at 2.3 Å", "on_the_relaxed_bare_face": "each element's outermost atom lies at a depth of 0.0 Å for P and 0.5 Å for Zn", "note": "The lattice lengths are the unstrained crystal's, and the bare levels the strained film's.", "hse06_gap_eV": 1.17, "r2scan_rvv10_gap_without_spin_orbit_coupling_eV": 0.67, "spin_orbit_coupling_included": true, "bare_ionisation_energy_eV": 5.07, "bare_electron_affinity_eV": 3.89}, "fit": "1 cell of Zn₃P₂(100) on 4 of Si₃N₄(10-10), with [010] along [1-210], in 88.2 Å² and 288 atoms; the film is strained by +2.7% and −5.0% in the plane and +0.1% along its normal", "values": {"valence_offset_eV": 1.43, "conduction_offset_eV": -3.19, "work_of_separation_J_per_m2": 1.75, "shortest_distance_across_A": 1.95, "interface_dipole_eV": -1.04, "alignment": "straddling (type I), with the lower conduction edge in Zn₃P₂ and the higher valence edge in Zn₃P₂"}, "standard_errors": {"work_of_separation_J_per_m2": 0.07, "valence_offset_eV": 0.23, "conduction_offset_eV": 0.23, "interface_dipole_eV": 0.13, "shortest_distance_across_A": 0.02}, "definitions": {"valence_offset_eV": "The film's valence edge less the substrate's.", "conduction_offset_eV": "The film's conduction edge less the substrate's.", "work_of_separation_J_per_m2": "The energy to part the interface into two relaxed slabs, with the film still strained.", "shortest_distance_across_A": "The shortest distance between an atom of the substrate and one of the film.", "interface_dipole_eV": "How far joining raises the film's levels against the substrate's, from where a common vacuum level puts them.", "standard_errors": "Rough allowances for tied endings, a field in a slab, charge in r²SCAN's bands or a semimetal's gap on the k-mesh. They aren't statistical, and leave out the method's own error."}, "search": ["the learned potential PET-MAD, with D3's dispersion, relaxed 48 placings of 3 pairs of endings, and has a work of separation of 1.80 J/m² for this one", "Si₃N₄ ends, before relaxing and in one cell of its face, in Si, N₃ at 0.6 Å, Si at 1.1 Å, Si at 1.5 Å", "Zn₃P₂ ends, before relaxing and in one cell of its face, in Zn₆P₄, Zn₄P₄ at 1.9 Å, Zn₂ at 2.3 Å"], "other_endings": ["in the same DFT with Zn₃P₂ ending in Zn₄P₄, Zn₂ at 0.5 Å, Zn₆P₄ at 2.3 Å, which ranks 0.15 J/m² behind: valence offset +0.98 eV, conduction offset −3.64 eV, dipole −1.27 eV and work of separation 1.60 J/m², with a bare ionisation energy of 5.28 eV for Zn₃P₂ and Zn–N nearest across (its joined cell's furthest atom, of Zn, moved 1.80 Å; less sure, for a field in a slab, next to no gap in the joined cell, states deep in a bare slab's gap and a rearranged joined cell)", "in the same DFT with Zn₃P₂ ending in Zn₃P₂, Zn₆P₄ at 2.0 Å (the cut goes through a plane of Zn₆P₄, and leaves it partly filled, with Zn₃P₂), which ranks 0.24 J/m² behind: valence offset +1.50 eV, conduction offset −3.12 eV, dipole −0.66 eV and work of separation 1.47 J/m², with a bare ionisation energy of 5.37 eV for Zn₃P₂ and P–N nearest across (its joined cell's furthest atom, of Zn, moved 1.62 Å; less sure, for states deep in a bare slab's gap, a rearranged joined cell and the start of a reaction or of mixing)", "another pair of endings ties with the first, in this ranking or in the potential's alone, so its values could have come first"], "bonding": "shortest distance across 1.95 Å (Zn–N, the film's atom first); contacts within 1.17 times their covalent radii and 0.7 Å of both atoms' shortest: Zn–N 6.8 per nm² at 1.95–2.16 Å, P–Si 2.3 per nm² at 2.26–2.28 Å, Zn–Si 1.1 per nm² at 2.54 Å", "structure": {"cell_A": [[0.0, 7.597, 0.0], [-11.611, 0.0, 0.0], [0.0, 0.0, 56.0]], "symbols": "Si N N N Si Si N N Si Si N N N Si Si N N N Si Si N N Si Si N N N Si Si N N N Si Si N N Si Si N N N Si Si N N N Si Si N N Si Si N N N Si Si N N N Si Si N N Si Si N N N Si Si N N N Si Si N N Si Si N N N Si Si N N N Si Si N N Si Si N N N Si Si N N N Si Si N N Si Si N N N Si Si N N N Si Si N N Si Si N N N Si Si N N N Si Si N N Si Si N N N Si Si N N N Si Si N N Si Si N N N Si Si N N N Si Si N N Si Si N N N Si Zn Zn P P Zn Zn P P Zn Zn Zn Zn Zn Zn Zn Zn P P P P Zn Zn P P Zn Zn P P Zn Zn Zn Zn Zn Zn Zn Zn P P P P Zn Zn P P Zn Zn P P Zn Zn Zn Zn Zn Zn Zn Zn P P P P Zn Zn P P Zn Zn P P Zn Zn Zn Zn Zn Zn Zn Zn P P P P Zn Zn P P Zn Zn P P Zn Zn Zn Zn Zn Zn Zn Zn P P P P Zn Zn P P Zn Zn P P Zn Zn Zn Zn Zn Zn Zn Zn P P P P", "substrate_atoms": 168, "positions_from_the_learned_potential_A": [[-7.98, 7.37, 7.1], [-6.53, 3.79, 6.92], [-6.53, 6.57, 7.04], [-7.98, 1.39, 7.22], [-6.53, 2.33, 7.62], [-6.53, 5.01, 7.99], [-7.98, 5.27, 8.95], [-6.53, 2.35, 9.38], [-7.98, 2.41, 10.32], [-7.98, 5.4, 10.68], [-6.53, 6.23, 11.12], [-7.98, 1.01, 11.34], [-7.98, 3.8, 11.35], [-6.53, 0.22, 11.83], [-7.98, 3.58, 13.07], [-6.53, 7.6, 13.55], [-6.53, 2.78, 13.57], [-7.98, 5.17, 13.77], [-6.53, 6.0, 14.22], [-6.53, 1.38, 14.59], [-7.98, 1.41, 15.54], [-6.53, 6.19, 15.94], [-7.98, 6.22, 16.89], [-7.98, 1.59, 17.26], [-6.53, 2.43, 17.71], [-7.98, 4.82, 17.91], [-7.98, 0.0, 17.93], [-6.53, 4.01, 18.41], [-7.98, 7.38, 19.65], [-6.53, 3.81, 20.12], [-6.53, 6.58, 20.17], [-7.98, 1.38, 20.3], [-6.53, 2.21, 20.76], [-6.53, 5.17, 21.2], [-7.99, 5.17, 22.15], [-6.54, 2.41, 22.47], [-7.97, 2.37, 23.43], [-8.01, 5.21, 23.9], [-6.54, 6.0, 24.37], [-7.92, 0.85, 24.29], [-8.01, 3.63, 24.61], [-6.49, 0.06, 24.81], [-5.08, 7.37, 7.1], [-3.63, 3.79, 6.92], [-3.63, 6.57, 7.04], [-5.08, 1.39, 7.22], [-3.63, 2.33, 7.62], [-3.63, 5.01, 7.99], [-5.08, 5.27, 8.95], [-3.63, 2.35, 9.38], [-5.08, 2.41, 10.32], [-5.08, 5.4, 10.68], [-3.63, 6.23, 11.12], [-5.08, 1.01, 11.34], [-5.08, 3.8, 11.35], [-3.63, 0.22, 11.83], [-5.08, 3.58, 13.07], [-3.63, 7.6, 13.55], [-3.63, 2.78, 13.57], [-5.08, 5.17, 13.77], [-3.63, 6.0, 14.22], [-3.63, 1.38, 14.59], [-5.08, 1.41, 15.54], [-3.63, 6.19, 15.94], [-5.08, 6.22, 16.89], [-5.08, 1.59, 17.26], [-3.63, 2.43, 17.71], [-5.08, 4.82, 17.91], [-5.08, 0.0, 17.93], [-3.63, 4.01, 18.41], [-5.08, 7.38, 19.65], [-3.63, 3.81, 20.12], [-3.63, 6.58, 20.16], [-5.08, 1.38, 20.31], [-3.63, 2.21, 20.77], [-3.62, 5.18, 21.2], [-5.07, 5.19, 22.16], [-3.63, 2.38, 22.48], [-5.09, 2.35, 23.4], [-5.06, 5.21, 23.91], [-3.63, 6.09, 24.41], [-5.08, 0.82, 24.2], [-5.14, 3.61, 24.57], [-3.62, 0.17, 24.85], [-2.18, 7.37, 7.1], [-0.72, 3.79, 6.92], [-0.73, 6.57, 7.04], [-2.18, 1.39, 7.22], [-0.73, 2.33, 7.62], [-0.73, 5.01, 7.99], [-2.18, 5.27, 8.95], [-0.73, 2.35, 9.38], [-2.18, 2.41, 10.32], [-2.18, 5.4, 10.68], [-0.73, 6.23, 11.12], [-2.18, 1.01, 11.34], [-2.18, 3.8, 11.35], [-0.73, 0.22, 11.83], [-2.18, 3.58, 13.07], [-0.73, 7.6, 13.55], [-0.73, 2.78, 13.57], [-2.18, 5.17, 13.77], [-0.73, 6.0, 14.22], [-0.73, 1.38, 14.59], [-2.18, 1.41, 15.54], [-0.73, 6.19, 15.94], [-2.18, 6.22, 16.89], [-2.18, 1.59, 17.26], [-0.73, 2.43, 17.71], [-2.18, 4.82, 17.91], [-2.18, 0.0, 17.93], [-0.73, 4.01, 18.41], [-2.18, 7.38, 19.65], [-0.73, 3.82, 20.12], [-0.73, 6.58, 20.16], [-2.18, 1.38, 20.3], [-0.73, 2.22, 20.76], [-0.73, 5.18, 21.2], [-2.18, 5.21, 22.15], [-0.74, 2.41, 22.45], [-2.17, 2.4, 23.43], [-2.19, 5.21, 23.92], [-0.73, 6.04, 24.38], [-2.14, 0.85, 24.25], [-2.26, 3.65, 24.54], [-0.69, 0.1, 24.72], [-10.89, 7.37, 7.1], [-9.43, 3.79, 6.92], [-9.44, 6.57, 7.04], [-10.89, 1.39, 7.22], [-9.43, 2.33, 7.62], [-9.43, 5.01, 7.99], [-10.88, 5.27, 8.95], [-9.43, 2.35, 9.38], [-10.88, 2.41, 10.32], [-10.89, 5.4, 10.68], [-9.44, 6.23, 11.12], [-10.89, 1.01, 11.34], [-10.89, 3.8, 11.35], [-9.43, 0.22, 11.83], [-10.89, 3.58, 13.07], [-9.43, 7.6, 13.55], [-9.43, 2.78, 13.57], [-10.89, 5.17, 13.77], [-9.43, 6.0, 14.22], [-9.43, 1.38, 14.59], [-10.89, 1.41, 15.54], [-9.43, 6.19, 15.94], [-10.89, 6.22, 16.89], [-10.89, 1.59, 17.26], [-9.43, 2.43, 17.71], [-10.89, 4.82, 17.91], [-10.89, 0.0, 17.93], [-9.43, 4.01, 18.41], [-10.89, 7.38, 19.65], [-9.43, 3.81, 20.12], [-9.43, 6.58, 20.16], [-10.88, 1.38, 20.31], [-9.42, 2.21, 20.76], [-9.44, 5.17, 21.19], [-10.89, 5.22, 22.13], [-9.4, 2.37, 22.47], [-10.89, 2.39, 23.38], [-10.88, 5.21, 23.9], [-9.43, 6.1, 24.37], [-10.88, 0.84, 24.16], [-10.87, 3.64, 24.47], [-9.42, 0.17, 24.81], [-1.82, 1.29, 48.54], [-2.54, 5.09, 48.7], [-6.82, 3.06, 49.08], [-6.83, 7.13, 49.08], [-8.34, 1.3, 48.84], [-11.13, 5.08, 48.66], [-1.08, 3.35, 49.0], [-1.07, 6.83, 48.98], [-5.54, 1.29, 48.38], [-6.01, 5.1, 48.54], [-11.35, 3.01, 46.93], [-11.33, 7.17, 46.93], [-2.64, 6.87, 46.78], [-2.66, 3.3, 46.78], [-7.91, 6.77, 47.04], [-7.9, 3.42, 47.03], [-9.59, 5.09, 46.96], [-4.15, 5.09, 46.98], [-3.76, 1.28, 46.92], [-9.82, 1.3, 47.05], [-5.7, 5.09, 45.2], [-5.38, 1.29, 45.14], [-1.02, 3.25, 44.95], [-1.01, 6.94, 44.94], [-10.87, 5.07, 45.01], [-8.66, 1.29, 45.02], [-6.87, 3.1, 44.89], [-6.88, 7.07, 44.9], [-2.39, 5.1, 44.57], [-2.3, 1.29, 44.64], [-8.17, 3.4, 42.94], [-8.19, 6.75, 42.95], [-5.26, 7.04, 42.95], [-5.23, 3.18, 42.94], [-11.38, 7.17, 42.94], [-11.43, 2.94, 42.95], [-9.77, 1.28, 42.94], [-3.92, 1.3, 42.94], [-4.02, 5.12, 42.94], [-9.81, 5.06, 42.94], [-2.33, 1.27, 41.23], [-2.43, 5.09, 41.22], [-6.84, 3.14, 40.96], [-6.87, 6.99, 40.97], [-8.55, 1.28, 40.96], [-10.95, 5.08, 40.92], [-1.05, 3.21, 40.92], [-1.02, 6.96, 40.91], [-5.46, 1.26, 40.65], [-5.55, 5.08, 40.65], [-11.33, 2.95, 38.94], [-11.31, 7.2, 38.93], [-2.63, 6.9, 38.94], [-2.66, 3.17, 38.94], [-8.12, 6.78, 38.94], [-8.07, 3.41, 38.94], [-9.72, 5.07, 38.94], [-3.97, 5.04, 38.93], [-3.87, 1.23, 38.94], [-9.69, 1.29, 38.94], [-5.56, 5.07, 37.23], [-5.46, 1.26, 37.22], [-1.05, 3.21, 36.96], [-1.02, 6.96, 36.96], [-10.95, 5.08, 36.96], [-8.55, 1.28, 36.91], [-6.84, 3.14, 36.91], [-6.87, 6.99, 36.91], [-2.43, 5.09, 36.65], [-2.34, 1.28, 36.65], [-8.17, 3.4, 34.93], [-8.19, 6.75, 34.94], [-5.26, 7.04, 34.94], [-5.23, 3.18, 34.94], [-11.38, 7.17, 34.93], [-11.43, 2.94, 34.94], [-9.77, 1.28, 34.93], [-3.92, 1.3, 34.93], [-4.02, 5.12, 34.93], [-9.81, 5.06, 34.94], [-2.33, 1.27, 33.23], [-2.43, 5.09, 33.22], [-6.84, 3.14, 32.95], [-6.87, 6.99, 32.96], [-8.55, 1.28, 32.95], [-10.95, 5.08, 32.91], [-1.05, 3.21, 32.91], [-1.02, 6.96, 32.9], [-5.46, 1.26, 32.65], [-5.55, 5.08, 32.64], [-11.4, 2.82, 30.97], [-11.18, 7.17, 31.0], [-2.8, 7.01, 30.62], [-2.65, 3.19, 30.65], [-8.2, 6.82, 30.96], [-7.91, 3.45, 30.7], [-9.65, 5.0, 31.01], [-3.88, 5.07, 31.11], [-3.9, 1.34, 30.99], [-9.62, 1.34, 30.87], [-5.4, 4.95, 29.3], [-5.16, 1.4, 28.98], [-1.02, 3.1, 28.94], [-0.97, 6.86, 29.16], [-10.94, 4.78, 29.08], [-8.34, 1.44, 28.85], [-6.69, 3.14, 28.47], [-6.6, 7.06, 29.27], [-2.22, 5.04, 28.41], [-1.54, 1.11, 27.85], [-6.58, 3.52, 26.06], [-8.15, 6.73, 27.59], [-5.55, 7.09, 27.07], [-3.58, 3.33, 25.96], [-11.39, 6.97, 27.07], [-9.69, 3.3, 25.97], [-9.69, 1.07, 26.9], [-3.66, 1.13, 26.93], [-4.19, 5.13, 27.32], [-9.78, 5.21, 27.22]], "relaxed_positions_A": [[-7.98, 7.37, 7.1], [-6.53, 3.79, 6.92], [-6.53, 6.57, 7.04], [-7.98, 1.39, 7.22], [-6.53, 2.33, 7.62], [-6.53, 5.01, 7.99], [-7.98, 5.27, 8.95], [-6.53, 2.35, 9.38], [-7.98, 2.41, 10.32], [-7.98, 5.4, 10.68], [-6.53, 6.23, 11.12], [-7.98, 1.01, 11.34], [-7.98, 3.8, 11.35], [-6.53, 0.22, 11.83], [-7.98, 3.58, 13.07], [-6.53, 7.6, 13.55], [-6.53, 2.78, 13.57], [-7.98, 5.17, 13.77], [-6.53, 6.0, 14.22], [-6.53, 1.38, 14.59], [-7.98, 1.41, 15.54], [-6.53, 6.19, 15.94], [-7.98, 6.22, 16.89], [-7.98, 1.59, 17.26], [-6.53, 2.43, 17.71], [-7.98, 4.82, 17.91], [-7.98, 0.0, 17.93], [-6.53, 4.01, 18.41], [-7.98, 7.38, 19.65], [-6.53, 3.81, 20.13], [-6.53, 6.58, 20.17], [-7.98, 1.38, 20.3], [-6.54, 2.21, 20.77], [-6.53, 5.17, 21.21], [-7.99, 5.18, 22.16], [-6.54, 2.38, 22.48], [-7.97, 2.35, 23.45], [-8.0, 5.21, 23.91], [-6.55, 6.0, 24.38], [-7.94, 0.84, 24.31], [-8.01, 3.62, 24.61], [-6.52, 0.05, 24.96], [-5.08, 7.37, 7.1], [-3.63, 3.79, 6.92], [-3.63, 6.57, 7.04], [-5.08, 1.39, 7.22], [-3.63, 2.33, 7.62], [-3.63, 5.01, 7.99], [-5.08, 5.27, 8.95], [-3.63, 2.35, 9.38], [-5.08, 2.41, 10.32], [-5.08, 5.4, 10.68], [-3.63, 6.23, 11.12], [-5.08, 1.01, 11.34], [-5.08, 3.8, 11.35], [-3.63, 0.22, 11.83], [-5.08, 3.58, 13.07], [-3.63, 7.6, 13.55], [-3.63, 2.78, 13.57], [-5.08, 5.17, 13.77], [-3.63, 6.0, 14.22], [-3.63, 1.38, 14.59], [-5.08, 1.41, 15.54], [-3.63, 6.19, 15.94], [-5.08, 6.22, 16.89], [-5.08, 1.59, 17.26], [-3.63, 2.43, 17.71], [-5.08, 4.82, 17.91], [-5.08, 0.0, 17.93], [-3.63, 4.01, 18.41], [-5.08, 7.38, 19.65], [-3.63, 3.81, 20.13], [-3.63, 6.58, 20.16], [-5.09, 1.38, 20.31], [-3.64, 2.21, 20.77], [-3.63, 5.18, 21.2], [-5.07, 5.2, 22.16], [-3.65, 2.38, 22.48], [-5.11, 2.34, 23.43], [-5.08, 5.22, 23.91], [-3.63, 6.1, 24.41], [-5.11, 0.82, 24.26], [-5.14, 3.62, 24.57], [-3.63, 0.17, 24.89], [-2.18, 7.37, 7.1], [-0.72, 3.79, 6.92], [-0.73, 6.57, 7.04], [-2.18, 1.39, 7.22], [-0.73, 2.33, 7.62], [-0.73, 5.01, 7.99], [-2.18, 5.27, 8.95], [-0.73, 2.35, 9.38], [-2.18, 2.41, 10.32], [-2.18, 5.4, 10.68], [-0.73, 6.23, 11.12], [-2.18, 1.01, 11.34], [-2.18, 3.8, 11.35], [-0.73, 0.22, 11.83], [-2.18, 3.58, 13.07], [-0.73, 7.6, 13.55], [-0.73, 2.78, 13.57], [-2.18, 5.17, 13.77], [-0.73, 6.0, 14.22], [-0.73, 1.38, 14.59], [-2.18, 1.41, 15.54], [-0.73, 6.19, 15.94], [-2.18, 6.22, 16.89], [-2.18, 1.59, 17.26], [-0.73, 2.43, 17.71], [-2.18, 4.82, 17.91], [-2.18, 0.0, 17.93], [-0.73, 4.01, 18.41], [-2.18, 7.38, 19.65], [-0.73, 3.82, 20.12], [-0.73, 6.58, 20.17], [-2.19, 1.38, 20.31], [-0.73, 2.21, 20.75], [-0.73, 5.18, 21.2], [-2.18, 5.21, 22.16], [-0.74, 2.39, 22.46], [-2.2, 2.45, 23.42], [-2.22, 5.21, 23.93], [-0.73, 6.05, 24.38], [-2.18, 0.86, 24.2], [-2.25, 3.66, 24.56], [-0.72, 0.1, 24.23], [-10.89, 7.37, 7.1], [-9.43, 3.79, 6.92], [-9.44, 6.57, 7.04], [-10.89, 1.39, 7.22], [-9.43, 2.33, 7.62], [-9.43, 5.01, 7.99], [-10.88, 5.27, 8.95], [-9.43, 2.35, 9.38], [-10.88, 2.41, 10.32], [-10.89, 5.4, 10.68], [-9.44, 6.23, 11.12], [-10.89, 1.01, 11.34], [-10.89, 3.8, 11.35], [-9.43, 0.22, 11.83], [-10.89, 3.58, 13.07], [-9.43, 7.6, 13.55], [-9.43, 2.78, 13.57], [-10.89, 5.17, 13.77], [-9.43, 6.0, 14.22], [-9.43, 1.38, 14.59], [-10.89, 1.41, 15.54], [-9.43, 6.19, 15.94], [-10.89, 6.22, 16.89], [-10.89, 1.59, 17.26], [-9.43, 2.43, 17.71], [-10.89, 4.82, 17.91], [-10.89, 0.0, 17.93], [-9.43, 4.01, 18.41], [-10.89, 7.38, 19.65], [-9.44, 3.81, 20.12], [-9.43, 6.58, 20.16], [-10.89, 1.38, 20.32], [-9.43, 2.21, 20.76], [-9.44, 5.18, 21.19], [-10.89, 5.22, 22.15], [-9.41, 2.38, 22.47], [-10.88, 2.43, 23.38], [-10.87, 5.21, 23.91], [-9.44, 6.1, 24.38], [-10.87, 0.85, 24.15], [-10.89, 3.65, 24.5], [-9.42, 0.16, 24.86], [-1.79, 1.32, 48.68], [-2.51, 5.12, 48.84], [-6.79, 3.08, 49.21], [-6.8, 7.15, 49.22], [-8.31, 1.33, 48.98], [-11.1, 5.11, 48.8], [-1.05, 3.37, 49.13], [-1.04, 6.86, 49.12], [-5.5, 1.32, 48.52], [-5.98, 5.12, 48.68], [-11.31, 3.04, 47.07], [-11.3, 7.19, 47.06], [-2.61, 6.9, 46.92], [-2.63, 3.32, 46.92], [-7.88, 6.79, 47.18], [-7.87, 3.44, 47.17], [-9.55, 5.11, 47.1], [-4.12, 5.11, 47.12], [-3.73, 1.31, 47.06], [-9.79, 1.32, 47.19], [-5.67, 5.11, 45.34], [-5.35, 1.31, 45.28], [-0.99, 3.27, 45.09], [-0.97, 6.97, 45.08], [-10.84, 5.1, 45.15], [-8.63, 1.32, 45.16], [-6.83, 3.13, 45.03], [-6.84, 7.1, 45.03], [-2.36, 5.12, 44.71], [-2.27, 1.31, 44.78], [-8.14, 3.42, 43.07], [-8.16, 6.78, 43.08], [-5.23, 7.07, 43.09], [-5.2, 3.21, 43.08], [-11.35, 7.2, 43.08], [-11.39, 2.97, 43.08], [-9.74, 1.3, 43.08], [-3.89, 1.33, 43.08], [-3.98, 5.15, 43.08], [-9.78, 5.09, 43.08], [-2.3, 1.3, 41.37], [-2.39, 5.11, 41.36], [-6.8, 3.17, 41.1], [-6.84, 7.02, 41.11], [-8.52, 1.3, 41.1], [-10.91, 5.1, 41.06], [-1.01, 3.23, 41.06], [-0.99, 6.98, 41.05], [-5.43, 1.28, 40.79], [-5.52, 5.1, 40.79], [-11.3, 2.98, 39.08], [-11.28, 7.23, 39.07], [-2.6, 6.93, 39.08], [-2.62, 3.19, 39.08], [-8.09, 6.8, 39.08], [-8.04, 3.44, 39.07], [-9.69, 5.1, 39.08], [-3.93, 5.07, 39.07], [-3.84, 1.25, 39.08], [-9.66, 1.31, 39.08], [-5.53, 5.1, 37.37], [-5.43, 1.29, 37.36], [-1.02, 3.24, 37.1], [-0.99, 6.98, 37.1], [-10.92, 5.11, 37.1], [-8.52, 1.3, 37.05], [-6.81, 3.17, 37.05], [-6.84, 7.02, 37.05], [-2.4, 5.12, 36.79], [-2.3, 1.3, 36.79], [-8.14, 3.42, 35.07], [-8.16, 6.78, 35.08], [-5.23, 7.07, 35.08], [-5.2, 3.21, 35.07], [-11.35, 7.2, 35.07], [-11.39, 2.97, 35.08], [-9.74, 1.3, 35.07], [-3.89, 1.33, 35.07], [-3.98, 5.15, 35.07], [-9.78, 5.09, 35.07], [-2.3, 1.3, 33.36], [-2.39, 5.11, 33.35], [-6.8, 3.17, 33.09], [-6.84, 7.02, 33.1], [-8.52, 1.3, 33.09], [-10.91, 5.1, 33.05], [-1.01, 3.23, 33.05], [-0.99, 6.98, 33.04], [-5.43, 1.28, 32.79], [-5.52, 5.1, 32.78], [-11.36, 2.84, 31.14], [-11.16, 7.13, 31.1], [-2.74, 6.99, 30.91], [-2.55, 3.21, 30.87], [-8.14, 6.84, 31.11], [-7.86, 3.41, 30.85], [-9.59, 5.01, 31.17], [-3.91, 5.05, 31.18], [-3.86, 1.36, 31.1], [-9.59, 1.34, 30.98], [-5.46, 4.98, 29.39], [-5.17, 1.42, 29.15], [-0.97, 3.17, 29.08], [-0.97, 6.89, 29.24], [-10.69, 4.57, 29.19], [-8.33, 1.41, 28.95], [-6.67, 3.12, 28.51], [-6.61, 7.11, 29.36], [-2.26, 5.06, 28.61], [-1.71, 1.19, 28.22], [-6.56, 3.56, 26.07], [-7.96, 6.82, 27.47], [-5.45, 7.13, 27.2], [-3.61, 3.35, 25.99], [-11.0, 6.82, 27.57], [-9.65, 3.3, 25.97], [-9.69, 1.04, 26.92], [-3.62, 1.15, 26.94], [-4.18, 5.12, 27.4], [-9.48, 5.1, 27.37]], "largest_force_eV_per_A": 0.033}, "notes_on_the_results": {"warnings": ["The slab of Si₃N₄ carries a field, by which its levels are put 0.38 eV higher at the interface than in its middle. The values are less sure for that.", "Alone, the slab of Si₃N₄ has states deep in its gap, as a face that isn't fully reconstructed does. Its bare levels, the dipole and the work may therefore be far from a real surface's, and so may the line-up where the crystals hardly bond.", "The slab of Zn₃P₂ carries a field, by which its levels are put 0.17 eV higher at the interface than in its middle. The values are less sure for that.", "The joined cell has next to no gap in r²SCAN, so the offsets depend on how the states there are filled.", "The joined cell has rearranged, moving an atom of Zn in Zn₃P₂ by 2.1 Å, and another search could end elsewhere.", "The crystals have begun to react or mix, and the values include that. These atoms have lost at least half of their shortest bonds to their own crystal, and are bonded to the other: 1 Zn of Zn₃P₂ (from P to N)."]}, "run_times": ["structure search with the learned potential PET-MAD and D3 (288 atoms): 893 s on 16 vCPUs (Intel Xeon).", "r²SCAN+rVV10 potentials and edges of a bulk crystal in our DFT code, 2 runs (14 to 40 atoms): 7 to 21 s each on 16 vCPUs (AMD EPYC).", "HSE06 band edges of a bulk crystal in our DFT code (14 atoms): 12 s on 16 vCPUs (AMD EPYC).", "HSE06 band edges of a bulk crystal in our DFT code (40 atoms): 12 s on 60 vCPUs (AMD EPYC).", "r²SCAN+rVV10 relaxation of a slab in our DFT code, 7 runs (120 to 288 atoms): 113 to 1,916 s each on 16 vCPUs (AMD EPYC, Intel Xeon).", "r²SCAN+rVV10 single point of a slab in our DFT code, 7 runs (120 to 288 atoms): 73 to 603 s each on 16 vCPUs (AMD EPYC, Intel Xeon)."]}